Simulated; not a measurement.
{"material": "amorphous Si₇₀Y₂₅Sr₅ oxide", "family": "silicate, aluminate and oxynitride glasses", "design": {"Al": 0, "Mg": 0, "Sr": 5, "La": 0, "Y": 25, "Sc": 0, "Ta": 0, "Ti": 0, "nitrogen": 0}, "nominal_atomic_percent": {"Si": 24.78, "Y": 8.85, "Sr": 1.77, "O": 64.6}, "method": "One small cell of this glass, which a learned potential quenched from the melt. r²SCAN in the DFT code relaxed the atoms without spin, in a cell whose volume the potential had set, and HSE06 was run on the result. A gap lies between a cell's highest filled and lowest empty levels at Γ, so tail and defect states count. The formation energy is from the elements' crystals and O₂ and N₂ molecules, with no correction. The quench is many orders of magnitude faster than any real melt's, and the glass has no hydrogen or pores, so a deposited film may be denser or lighter. This composition may crystallise or unmix when it is really melted.", "check_against_measurements": "None of these values has been checked against measurements.", "atoms_in_the_cell": {"O": 53, "Si": 20, "Sr": 1, "Y": 8}, "shows_crystalline_order": false, "formation_energy_ev_per_atom": -3.157, "r2scan_gap_ev": 4.784, "hse06_gap_ev": 5.861, "relaxation": {"converged": true, "steps": 6, "energy_change_ev": -0.125, "largest_force_left_ev_per_angstrom": 0.053}, "structure_from_the_learned_potential": {"cubic_cell_side_angstrom": 10.541, "positions_angstrom": {"O": [[3.458, 2.451, 2.73], [0.011, 0.093, 8.866], [0.862, 0.701, 1.833], [9.471, 7.658, 4.416], [1.792, 2.158, 9.243], [5.005, 1.485, 8.566], [9.831, 6.169, 2.371], [5.036, 9.029, 5.79], [2.104, 4.192, 7.167], [3.807, 3.813, 0.084], [6.223, 3.826, 0.928], [2.492, 10.195, 8.689], [8.438, 9.697, 0.819], [6.331, 1.171, 6.299], [0.029, 8.936, 2.406], [7.994, 4.251, 3.04], [3.929, 2.122, 5.364], [9.659, 7.737, 8.714], [9.511, 9.389, 6.505], [1.441, 7.066, 3.447], [4.628, 5.461, 2.182], [4.223, 8.595, 9.892], [3.623, 0.586, 0.439], [7.701, 1.259, 8.63], [5.6, 0.827, 3.762], [10.027, 1.15, 4.62], [7.643, 4.734, 6.312], [8.792, 4.332, 0.559], [8.015, 9.806, 4.179], [5.155, 6.038, 10.194], [1.562, 7.091, 8.415], [7.048, 7.818, 2.402], [5.631, 7.372, 7.967], [1.295, 0.929, 6.77], [7.757, 1.976, 1.706], [0.17, 6.078, 10.527], [10.321, 2.999, 6.651], [1.553, 2.654, 4.683], [2.561, 9.416, 3.091], [0.098, 5.32, 5.542], [0.674, 3.963, 1.528], [6.554, 9.729, 7.877], [6.131, 3.226, 4.784], [5.238, 4.238, 7.165], [2.075, 8.506, 5.563], [5.915, 9.913, 1.57], [1.96, 9.149, 0.533], [6.781, 8.131, 10.218], [5.695, 5.691, 4.774], [10.312, 5.119, 8.162], [3.351, 4.585, 4.282], [3.945, 7.297, 3.877], [7.375, 7.976, 5.961]], "Si": [[2.52, 8.102, 4.112], [0.584, 4.495, 6.817], [0.478, 1.868, 5.633], [3.058, 2.967, 4.233], [3.167, 9.798, 10.159], [1.338, 0.862, 8.433], [0.177, 6.533, 8.973], [6.063, 8.5, 6.868], [10.179, 5.092, 1.125], [1.429, 9.737, 1.94], [7.734, 3.601, 1.626], [8.638, 8.843, 5.301], [6.31, 0.858, 7.899], [10.472, 7.467, 3.112], [4.911, 4.83, 0.715], [5.507, 1.763, 5.062], [6.11, 4.482, 5.856], [5.394, 7.524, 9.572], [7.088, 8.836, 1.157], [4.4, 5.709, 3.77]], "Sr": [[8.364, 3.585, 8.358]], "Y": [[9.185, 0.523, 2.7], [0.952, 8.82, 7.307], [3.688, 3.298, 8.309], [5.325, 1.456, 1.639], [8.736, 5.451, 4.595], [2.048, 2.447, 0.964], [8.636, 9.669, 9.078], [5.83, 9.089, 3.776]]}}, "structure_relaxed_by_dft": {"cubic_cell_side_angstrom": 10.541, "positions_angstrom": {"O": [[3.467, 2.467, 2.75], [0.01, 0.145, 8.902], [0.868, 0.716, 1.838], [9.495, 7.693, 4.401], [1.822, 2.183, 9.253], [4.987, 1.489, 8.553], [9.793, 6.186, 2.348], [5.032, 8.993, 5.813], [2.092, 4.195, 7.145], [3.796, 3.849, 0.064], [6.198, 3.825, 0.966], [2.496, 10.202, 8.695], [8.434, 9.727, 0.821], [6.322, 1.167, 6.307], [0.022, 8.951, 2.374], [8.026, 4.246, 3.052], [3.914, 2.115, 5.393], [9.698, 7.755, 8.714], [9.545, 9.388, 6.521], [1.42, 7.059, 3.389], [4.606, 5.439, 2.2], [4.249, 8.63, 9.897], [3.614, 0.597, 0.461], [7.677, 1.259, 8.641], [5.56, 0.781, 3.787], [10.051, 1.123, 4.639], [7.65, 4.729, 6.237], [8.752, 4.334, 0.563], [8.022, 9.822, 4.192], [5.165, 6.069, 10.237], [1.576, 7.027, 8.39], [7.095, 7.812, 2.407], [5.654, 7.359, 7.986], [1.307, 0.955, 6.793], [7.729, 1.977, 1.733], [0.162, 6.057, 10.513], [10.303, 3.008, 6.62], [1.537, 2.665, 4.672], [2.549, 9.402, 3.075], [0.103, 5.345, 5.533], [0.617, 3.94, 1.542], [6.553, 9.719, 7.897], [6.105, 3.198, 4.734], [5.285, 4.187, 7.128], [2.065, 8.468, 5.527], [5.926, 9.89, 1.605], [1.953, 9.157, 0.513], [6.795, 8.145, 10.238], [5.683, 5.687, 4.761], [10.288, 5.112, 8.142], [3.345, 4.577, 4.326], [3.927, 7.287, 3.857], [7.388, 7.993, 5.955]], "Si": [[2.496, 8.079, 4.077], [0.572, 4.495, 6.803], [0.487, 1.868, 5.644], [3.057, 2.959, 4.261], [3.172, 9.814, 10.166], [1.351, 0.884, 8.451], [0.176, 6.514, 8.955], [6.07, 8.494, 6.88], [10.147, 5.087, 1.118], [1.431, 9.747, 1.923], [7.715, 3.606, 1.65], [8.666, 8.861, 5.324], [6.294, 0.852, 7.905], [10.451, 7.482, 3.073], [4.896, 4.838, 0.731], [5.48, 1.748, 5.076], [6.118, 4.455, 5.801], [5.416, 7.545, 9.589], [7.115, 8.838, 1.175], [4.371, 5.697, 3.781]], "Sr": [[8.327, 3.571, 8.289]], "Y": [[9.207, 0.54, 2.729], [1.015, 8.784, 7.316], [3.687, 3.311, 8.265], [5.339, 1.417, 1.674], [8.762, 5.492, 4.58], [2.068, 2.48, 0.972], [8.665, 9.685, 9.079], [5.872, 9.063, 3.796]]}}, "run_times": ["a learned potential's quench at 7 K/ps in LAMMPS, 4 melts to a run, 4 runs (399 to 401 atoms): 4,048 to 4,211 s each on 4 vCPUs (AMD EPYC).", "a learned potential's quench of 6 small cells in LAMMPS (82 atoms): 194 s on 4 vCPUs (AMD EPYC).", "r²SCAN relaxation, 6 runs (79 to 82 atoms): 34 to 82 s each on 16 vCPUs (Intel Xeon).", "r²SCAN single point, 6 runs (79 to 82 atoms): 6 to 18 s each on 16 vCPUs (AMD EPYC, Intel Xeon).", "HSE06 single point, 6 runs (79 to 82 atoms): 15 to 42 s each on 16 vCPUs (AMD EPYC, Intel Xeon)."]}